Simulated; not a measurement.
{"film": "amorphous In–Ga–Zn oxide (In:Ga:Zn = 3:2:1)", "defect": "one F in place of an O", "series": "F atoms in place of O in amorphous In–Ga–Zn oxide (In:Ga:Zn = 3:2:1), from site to site", "method": "Plane-wave PAW DFT in our DFT code, at the one k-point (¼, ¼, ¼) and at the film's own fixed lattice. r²SCAN found the structures, with the middle of a smooth cutoff at 330 eV in the searches and then at 540 eV. HSE06, DD-PBE0 and HISS are single points at those structures, at 510 eV. DD-PBE0 has 1/ε∞ = 0.267 of exact exchange, by the film's calculated ε∞, and HISS is a double range-separated hybrid. An even number of electrons was relaxed without spin, and then tested for a lower magnetic state in r²SCAN, but not in the hybrids. \"HSE06, relaxed\" is no single point, but has each structure converged again in HSE06. At each charge DFT relaxed starting structures about the site. Where a first round of those gave a form of the wanted sort, with an even number of electrons, a learned potential proposed more. The lowest form of that sort was taken, which needn't be the lowest in the cell. Where hops were searched, it then settled, step by step, into any lower minimum that it reaches with its charge kept, either over less than 0.2 eV or, if that minimum is no hop away, by a way no higher than its lowest hop. The film wasn't annealed about it. At +1 it's the ion F⁻ at the chosen O's site, or within 2.5 Å of it. At −1, r²SCAN searched for a form that traps two further electrons on metals, of which one lies within 4.2 Å of that site or of the ion. Where there is none, or the level (+1/−1) lies over the conduction edge, it's a shallow donor as far as this search shows, and any such trap is at most metastable. Its starts had the ion at or beside its site, so that form and level are for an ion that has had no time to diffuse away. Parting into a neutral vacancy and a distant ion is often lower, and is estimated apart, where both were calculated. That adds the vacancy's formation energy to that of the added ion that is its cell's lowest in r²SCAN, with no interaction or barrier. Charge 0 wasn't searched, since all three traps of one electron that we tested gave it to the band in a larger cell. A hop moves the defect by over 1.5 Å, or changes which anions are bonded to each other. It keeps its charge all the way, and in r²SCAN has a barrier back of at least 0.15 eV. Ways on which the charge leaves for a band weren't aimed at, and don't count. A move of under 2.5 Å counts only if the ion both loses a metal and gains one. Changing places with an O was hardly searched. A hop may only cross the void that it's in, and leaving that can take several times as much, so the lowest doesn't show how mobile it is. Its hops were aimed at places between the film's atoms. Most leave its own site vacant, though an O may move in. Those by way of a second vacancy, which may be far lower, weren't searched. A hop's barrier is r²SCAN's highest saddle over the start, with no zero-point energy or correction for images. Where it has several, those within 0.1 eV of that one were tested too, and some lower ones, as where its prefactor is large. Its rate adds the waiting time over any of them that lengthens the wait by a quarter or more in some method. An untested one may still be the slowest. A rate is along that one way, and counts no time in any minimum but the start. A hop's end may fall further. A single hop may be undone, so these aren't the activation energies of diffusion. Climbing-image nudged elastic bands (NEBs) ran towards the likeliest neighbouring minima. A saddle was sought at each hump, and any that converged was relaxed down both sides, until saddles, or NEBs with no hump, joined the two ends, or a few rounds had run. The lowest hops found are given, with each sort of end in turn. Rates are from harmonic transition-state theory with quantum modes and no thermal expansion, times Skodje and Truhlar's tunnelling factor for a parabolic barrier. A prefactor is one saddle's rate divided by exp(−barrier/kT), so it includes the zero-point energy, which the barrier leaves out. Every method's rate has r²SCAN's prefactor, in which any other mode within 15 cm⁻¹ of zero counts as 15. The modes are the whole cell's, at the lower cutoff. Structures and charges are r²SCAN's. A way that was still unjoined after a few rounds of NEBs was dropped, unless those put it under every joined hop, in which case more were run. In, Ga and Zn count as bonded to O, F or N within 2.65, 2.35 and 2.5 Å, and to Cl within 0.35 more. Two anions are bonded within 2.1 Å, or 2.3 with Cl. A metal's count of O leaves out an added O₂. Its bond to O is broken or made if it passes that length by 0.15 Å on both sides.", "film's_making": "The film is modelled by 8 cubic, periodic and stoichiometric cells of 174 atoms, with no surface and no hydrogen of their own. A learned potential cooled each from a melt, at 10 K/ps from 1,900 to 700 K, at no pressure. r²SCAN relaxed the cells to zero pressure, though a cube keeps a shear stress of about 1 GPa, and aged them: it put a vacancy (neutral, and +2) or a proton at each O, or a hydride beside each metal atom, relaxed, undid that and relaxed again, and kept any form that was over 0.04 eV lower with no O–O or metal–metal bond. A wider search can still find lower ones. A sputtered or ALD film isn't made so, and its structure may differ.", "known_errors": "At 14 sites of seven such defects in two compositions, r²SCAN's search was repeated with about twice the starts and paths. Two, of F and Cl in an O's place, found lower starts and hadn't ended. Of the others' 14 lowest barriers, eight stayed within 0.05 eV, and six fell, by 3 to 23%, so a lower hop is often missed. Converged again in cells four times as large, in r²SCAN at the lower cutoff, 13 barriers moved by 0.06 eV (root mean square; 4% of their mean), and one of them by about 20%. Another, which moves 26 atoms, didn't converge there. At the same structures, 94 r²SCAN barriers, none of them O₂'s, differed in VASP by 0.05 eV (root mean square; 4% of their mean), and the oxide ion's by 9%. Against the RPA at the same structures, 131 barriers of F, Cl, N₂ and the oxide ion differed by 8% in r²SCAN, 4% in HSE06, 5% in DD-PBE0 and 14% in HISS (root mean squares, over their mean of 1.3 eV). These defects' prefactors weren't tested, and nor was the harmonic approximation.", "lab_check": "We know of no measured barrier or rate that is surely this defect's, so these values are unchecked.", "cell": {"atoms": "In36 Ga24 Zn12 O102", "side_Å": 13.03, "film's_density_g/cm³": 6.15}, "site": "cell 4, site 167 (In2GaZn), an O that was chosen at random, apart from its cell's others", "charges": [{"charge": "+1", "start": {"it_is": "a fluoride ion", "its_anions": [{"atom": "F", "its_metals_(and_how_many_O_each_has)": "In at 2.21 Å (4 O), In at 2.23 Å (4 O)", "Bader_charge_e": -0.8}]}, "search": "36 relaxations at neighbouring places, 24 NEBs and 21 saddles, some of which may be the same", "hops": [{"hop": "F moves to another place", "its_move_Å": 2.29, "its_metals": {"kept": "In", "lost": "In", "gained": "GaZn"}, "from_its_site_at_the_start_and_the_end_Å": [0.3, 2.3], "an_O_ends_within_1_Å_of_where_it_was": true, "saddles_on_the_way": 3, "at_the_highest": "a rearrangement on the way", "film's_change": {"furthest_move": "F by 2.29 Å", "move_over_0.5_Å": "1 F and 5 O", "bonds_broken": "4 In–O and 1 Zn–O", "bonds_made": "3 In–O and 2 Zn–O"}, "saddle": {"its_unstable_mode_moves_most": "In", "its_anions": [{"atom": "F", "its_metals_(and_how_many_O_each_has)": "Ga at 2.04 Å (4 O), Zn at 2.07 Å (4 O), In at 2.17 Å (4 O)", "Bader_charge_e": -0.8}], "moving_O's_metals": "In at 2.12 Å (4 O), In at 2.15 Å (6 O), In at 2.15 Å (4 O), Zn at 2.35 Å (5 O)", "atoms_within_3.5_Å_of_the_moving_O_xyz": "O 0.00 0.00 0.00; In 0.46 -1.85 0.93; In 1.51 1.47 -0.40; In -1.49 1.16 1.02; Zn -1.25 -1.36 -1.45; O -0.30 2.66 0.10; O -1.25 -1.53 2.08; O -2.75 -1.00 -0.25; O -0.11 -2.85 -0.77; O -1.10 -0.02 -2.85; O 2.41 -1.30 1.40; O 0.90 1.90 -2.45; In -1.16 2.53 -1.89; O 2.23 1.90 1.81; O -2.91 1.83 -0.41", "imaginary_wavenumber_cm⁻¹": 58}, "end": {"it_is": "a fluoride ion", "its_anions": [{"atom": "F", "its_metals_(and_how_many_O_each_has)": "Ga at 2.01 Å (4 O), Zn at 2.07 Å (4 O), In at 2.20 Å (4 O)", "Bader_charge_e": -0.8}]}, "end_over_the_start_eV": {"r²SCAN": 1.28, "HSE06": 1.35, "DD-PBE0": 1.37, "HISS": 1.56, "HSE06, relaxed": 1.37}, "barrier_eV": {"r²SCAN": 1.48, "HSE06": 1.59, "DD-PBE0": 1.62, "HISS": 1.88, "HSE06, relaxed": 1.61}, "barrier's_range_across_methods": {"eV": 0.4, "percent_of_their_mean": 24}, "zero-point_change_eV": -0.04, "other_saddles_that_slow_it": [{"over_r²SCAN's_highest_eV": {"r²SCAN": -0.1, "HSE06": -0.05, "DD-PBE0": -0.04, "HISS": 0.02}, "imaginary_wavenumber_cm⁻¹": 33, "zero-point_change_eV": -0.06, "prefactor_THz": {"100 °C": 5.7, "250 °C": 4.2, "400 °C": 3.7}}], "rates": {"100 °C": {"prefactor_THz": 9.3, "log10_of_the_rate_per_second": {"r²SCAN": -7.1, "HSE06": -8.6, "DD-PBE0": -9.1, "HISS": -13.0, "HSE06, relaxed": -8.9}, "range_in_decades": 6.0}, "250 °C": {"prefactor_THz": 7.5, "log10_of_the_rate_per_second": {"r²SCAN": -1.5, "HSE06": -2.6, "DD-PBE0": -3.0, "HISS": -5.8, "HSE06, relaxed": -2.8}, "range_in_decades": 4.3}, "400 °C": {"prefactor_THz": 6.8, "log10_of_the_rate_per_second": {"r²SCAN": 1.6, "HSE06": 0.7, "DD-PBE0": 0.4, "HISS": -1.8, "HSE06, relaxed": 0.5}, "range_in_decades": 3.4}}, "notes": ["Its rates count the other saddle given too, while the barrier and the prefactor beside them are those of r²SCAN's highest alone. A height over it is from single points at both saddles, as the search left them, with spin tested only at a narrow gap. Relaxed HSE06 takes HSE06's."]}], "barriers_of_the_other_hops_that_were_found,_in_r²SCAN_at_the_lower_cutoff_eV": [1.65, 1.85, 2.02, 2.63], "notes": ["While its hops were searched, it settled 0.05 eV under the first search's lowest form, in r²SCAN, and they start from there."]}], "note_on_the_runs": "A run of rough relaxations has up to four, with the time of all and the steps of the longest.", "run_times": ["rough r²SCAN relaxations of a search, in our DFT code, 10 runs (174 atoms): 520 to 2,318 s each on 4 vCPUs (AMD EPYC, AMD EPYC 9755, Intel Xeon).", "rough r²SCAN bands, with their saddles and descents, in our DFT code, 24 runs (174 atoms): 418 to 4,552 s each on 4 vCPUs (AMD EPYC, AMD EPYC 9755, Intel Xeon).", "r²SCAN saddle search and single point, in our DFT code (174 atoms): 379 s on 8 vCPUs (AMD EPYC 9755).", "single points in HSE06, DD-PBE0, HISS, with the search for lower states, in our DFT code, 2 runs (174 atoms): 46 to 55 s each on one H100.", "HSE06 saddle search and single point, in our DFT code (174 atoms): 39 s on one H100.", "r²SCAN relaxation and single point, in our DFT code (174 atoms): 319 s on 8 vCPUs (AMD EPYC 9755).", "HSE06 relaxation and single point, in our DFT code (174 atoms): 23 s on one H100.", "the whole cell's rough r²SCAN force constants, by finite differences, in our DFT code, 3 runs (174 atoms): 215 to 257 s each on one H100.", "single points in r²SCAN, HSE06, DD-PBE0, HISS, with the search for lower states, in our DFT code, 2 runs (174 atoms): 44 to 66 s each on one H100."]}